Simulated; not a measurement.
{"formula": "CaYPt2P2", "space_group": "P-3m1", "property": "Bader charges", "method": {"name": "r²SCAN, with Bader's analysis of the density", "program": "our DFT code", "known_error": "In our tests on over 100 crystals, our DFT code's and VASP's mean charges of an element differed by 0.01 e in the median, and by about 0.3 e at most, in perchlorates, where our DFT code's match a calculation with all the electrons."}, "notes": ["A Bader charge is not an oxidation state: in a salt it's usually smaller, and in an alloy it also counts how the atoms share the space.", "Our own script averages the atoms' charges, and gives any maximum of the density on a bond between two like atoms of a non-metal or metalloid to those atoms.", "Electrons between the atoms, as in an electride, count as an atom's unless the density has a maximum there.", "The values leave out spin–orbit coupling."], "structure": {"cell": {"a": 4.081, "c": 8.098}, "sites": [["Ca", "1a", 0, 0, 0], ["Y", "1b", 0, 0, 0.5], ["Pt", "2d", "1/3", "2/3", 0.2605], ["P", "2d", "1/3", "2/3", 0.7453]], "relaxed_in": "r²SCAN", "starting_structure": "a guess, made by putting other elements into a structure that a learned potential had relaxed, and scaling its cell"}, "values": {"mean_charges_e": {"Ca": 1.47, "Y": 1.9, "Pt": -1.03, "P": -0.66}, "mean_basin_volumes_Å3": {"Ca": 13.2, "Y": 14.3, "Pt": 24.4, "P": 20.2}}, "ground_state": {"method": "r²SCAN", "program": "our DFT code", "energy_above_hull_meV_per_atom": 1, "magnetic_order": "none"}, "run_times": {"this_property": ["Our DFT code, r²SCAN single point with Bader charges (6 atoms, 882 k-points): 15 s on 4 vCPUs (AMD EPYC)."]}}